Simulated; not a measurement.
{"title": "Ordered monolayers of R–PO(OH)₂ (R = octadecyl) on bare hexagonal La₂O₃(0001)", "method": "Plane-wave PAW DFT in VASP 6.6.1, at 0 K with no vibrations. rev-vdW-DF2 relaxed the structures, and r²SCAN+rVV10, optB88-vdW and BEEF-vdW are single points on those. The three vdW-DFs use VASP's recommended PAW datasets at 500 eV, and r²SCAN+rVV10 harder ones at 600 eV. The single points have real-space projectors, a dipole correction and on a metal a finer mesh of k-points than the relaxations. Smearing is Gaussian, of 0.15 eV on a metal and otherwise 0.03, and energies are extrapolated to none. At each density, rigid molecules with extended chains were packed from random starts, the learned potential PET-MAD-S with D3 relaxed and varied the best of those, and DFT relaxed the lowest few. The free molecule is the lowest of up to four conformers, with its chain extended. A second search on the potential began from the lowest arrangements of the heads and their protons that it had found with ethyl tails. Where a layer seemed to lie too high it had a further start, which was built from a like layer with another tail or on a like face, or came from a longer search on the potential.", "known_errors": "This kind of calculation missed our marks against measured monolayers, each of which was compared at its measured density, or else at the one with the lowest energy per molecule. For 33 layers the change of work function was off by 0.5 to 0.6 eV (69 to 87%, by the functional), mostly too negative, which is about as poor as guessing one value. Only 8 of those were measured from a clean face, and there rev-vdW-DF2 was off by 0.4 eV (56%). The tilts of 22 were off by 23° (109%), mostly too large. The thicknesses of 13 were off by 18%, and the densities of 18 by 19%, both mostly too small. The energies are unchecked. A second, harder search of 55 random layers found a packing over 0.1 eV lower for 3 of them, by up to 0.3 eV (16%). It moved their changes of work function, which depend strongly on the packing, by about 0.14 eV (12%) on average, and by up to 1.6 eV. Finer k-points moved 16 layers' energies by at most 0.02 eV (0.3% on average). The layer is a perfect crystal with at most three molecules in its cell, on a flat face. So small a cell can space the heads unevenly, which overstates a layer's crowding. A real layer has disordered chains, domains and pinholes, and may rebuild the face, as thiolates do on Cu, Ag and Au by binding adatoms. The search started from the stated form of the head, with acidic protons free to move, so another form may be lower. No barrier to forming the layer, or to its falling apart, was calculated. The energies leave out the entropy that a gas loses on binding, and any solvent, so they don't by themselves say which density forms. ", "face": {"name": "bare hexagonal La₂O₃(0001)", "made": "The slab was cut from the bulk crystal, with 2 layers of five planes, of which the lowest is held. Its back is bare and relaxed. It keeps the lattice constants of r²SCAN+rVV10, and was relaxed again in each layer's own cell."}, "molecule": {"formula": "C₁₈H₃₉O₃P", "smiles": "OP(=O)(O)CCCCCCCCCCCCCCCCCC", "R": "octadecyl"}, "equation": "R–PO(OH)₂ → RPO₃H* + H*", "notation": "* marks what is on the face, and a negative energy is downhill from the clean face and the gas. The H* is on one of the face's anions. A tilt is from the face's normal, and the thickness runs from the clean face's highest atom to each molecule's highest, both other than H, and is averaged over the cell's molecules. The change of work function is that of the vacuum level over the face, against that under the slab. It leaves out band bending.", "layers": [{"molecules_per_nm²": 4.99, "area_per_molecule_Å²": 20.0, "molecules_in_the_cell": 2, "k_points": "3×3", "energy_of_the_equation_per_molecule_eV": {"r²SCAN+rVV10": -4.02, "optB88-vdW": -4.35, "BEEF-vdW": -2.03}, "energy_per_area_in_rev-vdW-DF2_eV_per_nm²": -17.9, "thickness_Å": 21.0, "gauche_bonds_within_the_cell's_tails": 0, "each_molecule's_bonds_to_the_face_Å": ["O–La 2.41, O–La 2.52, O–La 2.60", "O–La 2.49, O–La 2.50, O–La 2.51, O–La 2.80, O–La 3.05, O–La 3.06, O–La 3.06"], "packings_relaxed_with_the_potential": 480, "DFT's_other_packings_above_it_eV_per_molecule": [0.07, 0.11, 0.13], "notes_on_the_results": {"doubts": ["Protons moved as it relaxed. In each cell the molecules have given 3 to the face, where by the equation they give 2. The values are of the relaxed structure.", "One of the face's La has moved by 1.6 Å under the layer, and the values include that change of the face."]}}, {"molecules_per_nm²": 3.74, "area_per_molecule_Å²": 26.7, "molecules_in_the_cell": 2, "k_points": "2×3", "energy_of_the_equation_per_molecule_eV": {"r²SCAN+rVV10": -5.27, "optB88-vdW": -5.63, "BEEF-vdW": -3.97}, "energy_per_area_in_rev-vdW-DF2_eV_per_nm²": -18.2, "thickness_Å": 17.3, "gauche_bonds_within_the_cell's_tails": 0, "each_molecule's_bonds_to_the_face_Å": ["O–La 2.51, O–La 2.52, O–La 2.54, O–La 2.65, O–La 2.70, O–La 2.70, O–La 2.80", "O–La 2.45, O–La 2.46, O–La 2.53, O–La 2.55, O–La 2.96"], "packings_relaxed_with_the_potential": 480, "DFT's_other_packings_above_it_eV_per_molecule": [0.25], "notes_on_the_results": {"doubts": ["Protons moved as it relaxed. In each cell the molecules have given 4 to the face, where by the equation they give 2. The values are of the relaxed structure.", "One of the face's La has moved by 1.3 Å under the layer, and the values include that change of the face."]}}, {"molecules_per_nm²": 2.99, "area_per_molecule_Å²": 33.4, "molecules_in_the_cell": 2, "k_points": "2×3", "energy_of_the_equation_per_molecule_eV": {"r²SCAN+rVV10": -5.37, "optB88-vdW": -5.7, "BEEF-vdW": -4.23}, "energy_per_area_in_rev-vdW-DF2_eV_per_nm²": -14.8, "thickness_Å": 14.8, "gauche_bonds_within_the_cell's_tails": 0, "each_molecule's_bonds_to_the_face_Å": ["O–La 2.50, O–La 2.51, O–La 2.57, O–La 2.79, O–La 2.85, O–La 2.88, O–La 2.99", "O–La 2.57, O–La 2.60, O–La 2.64, O–La 2.65, O–La 2.67, O–La 2.72, O–La 3.05"], "packings_relaxed_with_the_potential": 474, "DFT's_other_packings_above_it_eV_per_molecule": [0.03], "notes_on_the_results": {"doubts": ["Protons moved as it relaxed. In each cell the molecules have given 4 to the face, where by the equation they give 2. The values are of the relaxed structure.", "One of the face's La has moved by 1.2 Å under the layer, and the values include that change of the face."]}}], "between_the_densities": {"molecules_per_nm²_with_the_lowest_energy_per_molecule": {"rev-vdW-DF2": 2.99, "r²SCAN+rVV10": 2.99, "optB88-vdW": 2.99, "BEEF-vdW": 2.99}, "one_density_is_within_0.05_eV_of_the_lowest_in_every_method": true, "energy_of_each_added_molecule_eV": {"from 2.99 to 3.74 per nm²": {"rev-vdW-DF2": -4.5, "r²SCAN+rVV10": -4.8, "optB88-vdW": -5.4, "BEEF-vdW": -2.9}}, "note": "An added molecule's energy is a small difference between two layers, which magnifies their errors several times."}, "structure_of_one_layer": {"molecules_per_nm²": 3.74, "cell_Å": [[-7.857, 0.0, 0.0], [0.0, -6.805, 0.0], [0.0, 0.0, 54.0]], "atoms_Å": ["O -3.93 -2.27 1.00 held", "La -5.89 -1.14 1.60 held", "O -1.97 -3.40 3.11 held", "La -3.93 -2.27 4.59 held", "O -5.90 -1.14 5.24 held", "O -3.95 -2.30 6.98", "La -5.88 -1.13 7.66", "O 0.00 -0.45 9.06", "La -3.71 -2.03 11.17", "O -6.06 -1.22 11.45", "O -0.00 -2.27 1.00 held", "La -1.97 -1.14 1.60 held", "O -5.90 -3.40 3.11 held", "La -0.00 -2.27 4.59 held", "O -1.97 -1.14 5.24 held", "O -0.01 -2.32 7.02", "La -2.02 -1.15 7.71", "O -3.59 -0.23 9.44", "La -0.09 -2.53 10.56", "O -1.53 -0.85 11.58", "O -1.97 -5.67 1.00 held", "La -3.93 -4.54 1.60 held", "O -0.00 0.00 3.11 held", "La -1.97 -5.67 4.59 held", "O -3.93 -4.54 5.24 held", "O -1.99 -5.62 7.11", "La -3.93 -4.47 7.76", "O -5.99 -3.16 9.00", "La -2.38 -5.46 10.91", "O -4.53 -4.25 10.79", "O -5.89 -5.67 1.00 held", "La -0.00 -4.54 1.60 held", "O -3.93 0.00 3.11 held", "La -5.90 -5.67 4.59 held", "O -0.00 -4.54 5.24 held", "O -5.86 -5.64 7.09", "La 0.02 -4.54 7.71", "O -2.13 -3.14 9.34", "La -6.19 -5.57 11.90", "O -0.03 -4.96 10.29", "O -9.71 -3.46 12.39", "P -8.59 -4.03 13.33", "O -8.58 -5.56 13.17", "O -7.23 -3.46 12.79", "C -8.71 -3.50 15.03", "C -8.51 -1.99 15.22", "C -8.05 -1.63 16.63", "C -7.90 -0.13 16.85", "C -7.36 0.24 18.23", "C -7.32 1.75 18.48", "C -6.82 2.14 19.87", "C -6.83 3.65 20.12", "C -6.32 4.04 21.50", "C -6.31 5.55 21.74", "C -5.79 5.94 23.13", "C -5.77 7.45 23.37", "C -5.25 7.83 24.75", "C -5.23 9.34 25.00", "C -4.70 9.72 26.38", "C -4.68 11.22 26.64", "C -4.13 11.59 28.03", "C -4.13 13.09 28.29", "H -6.17 -1.48 12.40", "H -9.66 -3.84 15.46", "H -7.90 -4.06 15.54", "H -7.74 -1.61 14.51", "H -9.46 -1.48 14.97", "H -8.75 -2.05 17.38", "H -7.07 -2.12 16.82", "H -7.24 0.28 16.06", "H -8.89 0.36 16.72", "H -7.98 -0.24 19.02", "H -6.34 -0.18 18.36", "H -6.68 2.23 17.71", "H -8.33 2.17 18.33", "H -5.79 1.75 20.01", "H -7.43 1.63 20.63", "H -7.86 4.03 19.99", "H -6.23 4.16 19.34", "H -5.29 3.65 21.63", "H -6.93 3.54 22.28", "H -5.70 6.05 20.97", "H -7.34 5.94 21.61", "H -6.41 5.45 23.90", "H -4.77 5.53 23.26", "H -6.80 7.85 23.24", "H -5.16 7.94 22.59", "H -4.23 7.43 24.88", "H -5.87 7.34 25.53", "H -4.61 9.83 24.22", "H -6.25 9.75 24.87", "H -5.31 9.22 27.16", "H -3.67 9.31 26.50", "H -5.70 11.63 26.53", "H -4.07 11.72 25.87", "H -4.74 11.08 28.80", "H -3.11 11.19 28.13", "H -3.53 13.63 27.53", "H -5.15 13.50 28.25", "H -3.71 13.34 29.27", "O -5.91 -0.05 13.98", "P -4.39 -0.33 13.92", "O -4.01 -1.78 13.66", "O -3.88 0.51 12.67", "C -3.66 0.36 15.42", "C -4.18 1.76 15.78", "C -3.68 2.19 17.17", "C -3.83 3.68 17.46", "C -3.30 4.07 18.84", "C -3.28 5.57 19.11", "C -2.75 5.94 20.49", "C -2.71 7.45 20.73", "C -2.19 7.83 22.12", "C -2.16 9.34 22.36", "C -1.64 9.72 23.75", "C -1.63 11.23 24.00", "C -1.10 11.61 25.38", "C -1.08 13.12 25.64", "C -0.55 13.49 27.03", "C -0.54 15.00 27.29", "C -0.02 15.36 28.68", "C -0.01 16.87 28.94", "H -1.36 -0.69 12.53", "H -3.89 -0.36 16.23", "H -2.57 0.37 15.29", "H -3.86 2.49 15.02", "H -5.28 1.77 15.77", "H -4.21 1.60 17.94", "H -2.61 1.92 17.27", "H -3.29 4.26 16.68", "H -4.89 3.98 17.36", "H -3.90 3.56 19.62", "H -2.27 3.67 18.96", "H -2.67 6.07 18.33", "H -4.31 5.98 18.99", "H -1.73 5.52 20.61", "H -3.37 5.46 21.27", "H -3.72 7.87 20.60", "H -2.08 7.93 19.96", "H -1.17 7.42 22.26", "H -2.81 7.34 22.89", "H -1.54 9.83 21.59", "H -3.18 9.75 22.23", "H -2.26 9.23 24.52", "H -0.62 9.32 23.88", "H -2.65 11.64 23.87", "H -1.01 11.73 23.22", "H -0.07 11.21 25.51", "H -1.71 11.11 26.16", "H -0.47 13.62 24.86", "H -2.11 13.52 25.52", "H -1.16 12.98 27.80", "H 0.48 13.09 27.14", "H -1.57 15.40 27.17", "H 0.07 15.50 26.53", "H -0.64 14.86 29.45", "H 1.00 14.96 28.81", "H 0.60 17.39 28.19", "H -1.03 17.29 28.88", "H 0.39 17.11 29.94", "H 0.02 -6.44 9.66", "H -5.48 -3.66 9.76"]}, "run_times": ["rev-vdW-DF2 relaxation of a molecule in VASP, with the learned potential PET-MAD-S choosing the steps, 3 runs (61 atoms): 573 to 789 s each on 32 vCPUs (AMD EPYC).", "single points of a molecule in VASP, in rev-vdW-DF2, optB88-vdW, BEEF-vdW (61 atoms): 480 s on 32 vCPUs (AMD EPYC).", "single points of a molecule in VASP, in r²SCAN+rVV10 (61 atoms): 666 s on 32 vCPUs (Intel Xeon).", "search over packings with the learned potential PET-MAD-S and D3, 33 runs (56 to 172 atoms): 619 to 2,838 s each on 32 vCPUs (AMD EPYC, Intel Xeon).", "rev-vdW-DF2 relaxation in VASP, with the learned potential PET-MAD-S choosing the steps, 8 runs (152 to 172 atoms): 1,268 to 4,555 s each on 32 vCPUs (AMD EPYC, Intel Xeon).", "rev-vdW-DF2 relaxation in VASP, with the learned potential PET-MAD-S choosing the steps, 6 runs (30 to 50 atoms): 1,148 to 10,366 s each on 16 vCPUs (AMD EPYC, Intel Xeon).", "single points in VASP, in rev-vdW-DF2, optB88-vdW, BEEF-vdW, 3 runs (152 to 172 atoms): 1,501 to 6,514 s each on 32 vCPUs (AMD EPYC).", "single points in VASP, in r²SCAN+rVV10, 6 runs (30 to 172 atoms): 1,044 to 8,947 s each on 32 vCPUs (AMD EPYC, Intel Xeon).", "single points in VASP, in rev-vdW-DF2, with spin, 3 runs (152 to 172 atoms): 1,314 to 2,794 s each on 32 vCPUs (AMD EPYC, Intel Xeon).", "single points in VASP, in rev-vdW-DF2, optB88-vdW, BEEF-vdW, 3 runs (30 to 50 atoms): 1,658 to 3,303 s each on 16 vCPUs (AMD EPYC, Intel Xeon)."]}